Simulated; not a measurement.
{"property": "nucleation of a metal on a surface: a small cluster, flat against heaped", "metal": "Sn", "atoms": 3, "substrate": "α-cristobalite SiO₂(101) with 2.4 OSiMe₃ and 2.4 OH per nm²", "series": ["Sn clusters on α-cristobalite SiO₂(101) with 2.4 OSiMe₃ and 2.4 OH per nm², by the number of atoms", "Clusters of 3 atoms on α-cristobalite SiO₂(101) with 2.4 OSiMe₃ and 2.4 OH per nm², by the metal", "Clusters of 3 Sn atoms, by the substrate"], "slab": "The slab was cut from the bulk crystal, with two sheets of tetrahedra. Its lowest layers are held at the bulk's places, and their cut bonds are capped with H. Its top was annealed with the learned potential PET-MAD-S 1.6, and r²SCAN+rVV10 then chose among several forms. SiMe₃ took the place of H in half of the silanols. Its cell has 160 atoms. The groups are crowded, and this is one of several ways to place them.", "method": "Plane-wave PAW DFT, with a dipole correction, a 2×2 k-mesh and 0.03 eV of Gaussian smearing, from which the energies are extrapolated to none. r²SCAN+rVV10 (cutoff 570 eV) chose the structures. PBEsol (510 eV) and rev-vdW-DF2 (510 eV) relaxed those again wherever they give a value, with no wider search. All are on r²SCAN+rVV10's lattice. In the DFT code each final energy had a search for lower electronic states with collinear spins, which doesn't try every magnetic order. There is no spin–orbit, zero-point or thermal term, and no vibrations were calculated. The free atom is in each method's lowest state, which needn't be the real atom's.", "search": "The learned potentials PET-MAD-S v1.6.0 and PET-OMat-S v1.0.0 (with D3) and a third one relaxed 454 random, grown and altered starts, some of them as deep as the lone adatom, and any that split or came within 4.3 Å of its periodic image was dropped. r²SCAN+rVV10 at 450 eV on a 1×1 k-mesh shifted off Γ began to relax 28 of their low structures, and went on with 9, of which 4 had the full settings. A potential also chose some of the relaxations' steps, but every structure here ends on DFT's own forces (at most 0.06 eV/Å, or 0.08 in the other relaxed methods).", "definitions": "A cluster is heaped if an atom sits on top of others, or stands over 1.2 Å above one and clearly further from the slab, so an upright one counts. Any other is called flat, and can be tilted, puckered or even three-dimensional. Either may be a saddle. One under which a bond of the slab has parted counts apart, as reacted. Reactions, alloying and defects weren't searched for. But for their difference, the energies are of the lower of flat and heaped, and a positive binding is a gain.", "known_errors": "This method missed our own marks against measurements. In r²SCAN+rVV10, dimers' binding on metals had a median error of 47% (0.09 eV; always guessing the measured median gives 34%), too strong in 6 of 14, with the right sign in 10 of 11 changes over 0.1 eV. Lone atoms' binding, nearly all on metals, had a median error of 26% (0.53 eV; always guessing the measured median gives 15%), too strong in 21 of 26, with the right sign in 48 of 62 changes over 0.1 eV. Whether the flat cluster of six is the lower gave the observed wetting in 50 of 59 pairs, and wrongly said 'wets' in 9 and 'does not wet' in 0, while guessing that metals alone are wetted gets 50. No nitride, silica or passivated face was among these. A search of twice the effort from another seed, on 25 random pairs of this sort, ended over 0.1 eV lower for 8 of 129 structures and as much higher for 1 (by at most 1.2 eV, or 11% of that one's binding against free atoms). It found 6 forms that the first hadn't, and missed 3. With a denser mesh (and a metal one layer thicker) or a wider sheet, the binding per atom of 12 clusters of four against free atoms moved by at most 0.09 eV (2%). Heaped less flat moved by at most 0.11 eV (10% of its mean size), but for one case whose new search missed the lowest heap, by 2.0 eV.", "doubts": ["Some of these results are doubtful; see the notes after them."], "note": "Its flat form's atoms differ in height by 1.6 Å, so that form isn't a level layer. Its heaped form reaches 2.5 Å deeper than the flat one, into the surface or a hollow of it, and so isn't a mound on top.", "energies_eV": {"heaped less flat, for the whole cluster (positive if flat is lower)": {"r²SCAN+rVV10": -0.07, "rev-vdW-DF2": -0.11}, "binding per atom, against lone adatoms": {"r²SCAN+rVV10": 1.31, "PBEsol": 1.55, "rev-vdW-DF2": 1.41}, "binding of the last atom, against a lone adatom": {"r²SCAN+rVV10": 2.16, "PBEsol": 2.6, "rev-vdW-DF2": 2.32}, "binding per atom, against free atoms": {"r²SCAN+rVV10": 2.0, "PBEsol": 2.09, "rev-vdW-DF2": 2.02}}, "agreement_on_the_sign": {"heaped less flat, for the whole cluster (positive if flat is lower)": "all 2 methods agree", "binding per atom, against lone adatoms": "all 3 methods agree"}, "changes_of_form": ["In PBEsol the flat cluster became heaped."], "structures_in_r²SCAN+rVV10": {"surface_cell_ang": [[12.86, 0.0], [-2.05, 12.69]], "flat": {"shape": "planar", "raised_atoms": 0, "distances_between_neighbours_ang": [2.83, 2.83, 2.84], "each_atom's_nearest_in_the_slab_ang": ["H 3.59", "H 3.37", "H 3.70"], "heights_over_the_clean_slab's_highest_atom_but_H_ang": [2.63, 1.47, 3.06], "largest_move_of_a_slab_atom_but_H_ang": 2.07, "bader_charge_e": 0.07, "atoms'_Hirshfeld_moments_muB": [0.6, 0.6, 0.6], "moment_of_the_cell_muB": 2.0, "highest_filled_and_lowest_empty_level_on_the_mesh_from_the_vacuum_eV": [-5.03, -3.95], "binding_within_the_cluster_lifted_off_and_frozen_eV": 5.64, "binding_of_that_frozen_cluster_to_the_slab_eV": 0.27, "distance_to_its_periodic_image_ang": 10.4, "atoms_from_its_middle_ang": ["Sn -1.52 -0.56 0.24", "Sn 1.05 -0.85 -0.92", "Sn 0.46 1.42 0.67"], "nearest_slab_atoms_ang": ["H 3.30 1.33 -2.17", "H -1.34 -0.99 -3.32", "H 1.32 -2.81 -3.82", "H -1.34 -3.75 -1.42", "H -3.61 -0.71 -2.80", "H -1.33 2.92 -2.20", "H 1.98 2.42 -2.59", "H 3.23 2.95 -1.47"]}, "heaped": {"shape": "planar", "raised_atoms": 1, "distances_between_neighbours_ang": [2.76, 2.77, 3.0], "each_atom's_nearest_in_the_slab_ang": ["H 3.05, H 3.08, H 3.19", "H 3.47", "H 3.05, H 3.28"], "heights_over_the_clean_slab's_highest_atom_but_H_ang": [-1.05, 1.54, 1.07], "largest_move_of_a_slab_atom_but_H_ang": 0.49, "bader_charge_e": 0.13, "atoms'_Hirshfeld_moments_muB": [-0.4, -0.1, 0.5], "moment_of_the_cell_muB": 0.0, "highest_filled_and_lowest_empty_level_on_the_mesh_from_the_vacuum_eV": [-4.83, -3.8], "binding_within_the_cluster_lifted_off_and_frozen_eV": 5.57, "binding_of_that_frozen_cluster_to_the_slab_eV": 0.42, "distance_to_its_periodic_image_ang": 10.9, "atoms_from_its_middle_ang": ["Sn -0.62 -0.03 -1.57", "Sn -0.69 0.94 1.02", "Sn 1.32 -0.90 0.55"], "nearest_slab_atoms_ang": ["H 0.26 -2.95 -1.45", "H -2.34 -2.26 -0.30", "H -0.03 3.10 -1.62", "H 2.65 1.92 -0.46", "H -4.14 0.13 -1.25"]}}, "lone_adatom": {"binding_against_the_free_atom_eV": {"r²SCAN+rVV10": 0.69, "PBEsol": 0.54, "rev-vdW-DF2": 0.61}, "in_r²SCAN+rVV10": {"each_atom's_nearest_in_the_slab_ang": ["O 2.50"], "heights_over_the_clean_slab's_highest_atom_but_H_ang": [-1.55], "largest_move_of_a_slab_atom_but_H_ang": 0.31, "bader_charge_e": 0.13, "atoms'_Hirshfeld_moments_muB": [1.5], "moment_of_the_cell_muB": 2.0, "highest_filled_and_lowest_empty_level_on_the_mesh_from_the_vacuum_eV": [-3.67, -2.27]}}, "free_atom's_unpaired_electrons": {"r²SCAN+rVV10": 2.0, "PBEsol": 2.0, "rev-vdW-DF2": 2.0, "HSE06+D3(BJ)": 2.0}, "clean_slab_in_r²SCAN+rVV10": {"band_edges_from_the_vacuum_on_a_2x2_mesh_through_Gamma_eV": [-6.86, -0.93]}, "other_runs": "Those of the lone adatom, the clean slab and the other references are in this pair's record of two atoms, and each smaller cluster's in its own.", "notes_on_the_results": {"doubts": ["The lone adatom lies 1.6 Å below the slab's highest atom but H, and so in the surface or a hollow of it.", "Under the heaped cluster of 2, a slab atom over 4.5 Å away moved by 0.8 Å, so its energy may include a change of the surface itself.", "An atom of the heaped cluster of 2 lies 1.4 Å below the slab's highest atom but H, and so in the surface or a hollow of it.", "Under the flat cluster, a slab atom over 4.5 Å away moved by 2.0 Å, so its energy may include a change of the surface itself.", "Under the heaped cluster, a slab atom over 4.5 Å away moved by 0.4 Å, so its energy may include a change of the surface itself.", "An atom of the heaped cluster lies 1.1 Å below the slab's highest atom but H, and so in the surface or a hollow of it.", "In r²SCAN+rVV10 the lone adatom has sunk into the surface, while 2 of the 3 atoms of the cluster that the energies use lie over 1.5 Å higher. So its bindings against lone adatoms include the cost of bringing those up, and don't say how atoms bind when they meet on top of the surface.", "The program questioned the state or energy of the free atom in PBEsol (fractionally_occupied_shell) and the free atom in rev-vdW-DF2 (fractionally_occupied_shell)."]}, "run_times": ["relaxations with a learned potential, and not DFT, 4 runs (163 atoms): 1 to 21 s each on one shared H100.", "search for a cluster's structures on the learned potential PET-MAD-S v1.6.0 (163 atoms): 1,310 s on 8 vCPUs (AMD EPYC).", "search for a cluster's structures on the learned potential PET-OMat-S v1.0.0 (163 atoms): 2,099 s on 8 vCPUs (AMD EPYC).", "r²SCAN+rVV10 points of a first look at a cluster, in the DFT code, 6 runs (163 atoms): 13 to 16 s each on one H100.", "r²SCAN+rVV10 points of a first look at a cluster (first steps chosen on PET-OMat-S v1.0.0, corrected to them), in the DFT code, 8 runs (163 atoms): 20 to 45 s each on one H100.", "r²SCAN+rVV10 points of a first look at a cluster (first steps chosen on PET-MAD-S v1.6.0, corrected to them), in the DFT code, 14 runs (163 atoms): 21 to 37 s each on one H100.", "r²SCAN+rVV10 points that relax a cluster (first steps chosen on PET-MAD-S v1.6.0, corrected to them), in the DFT code, 2 runs (163 atoms): 22 to 25 s each on one H100.", "r²SCAN+rVV10 points that relax a cluster, in the DFT code, 6 runs (163 atoms): 19 to 21 s each on one H100.", "r²SCAN+rVV10 points that relax a cluster (first steps chosen on PET-OMat-S v1.0.0, corrected to them), in the DFT code (163 atoms): 56 s on one H100.", "r²SCAN+rVV10 points that relax a cluster, with the search for lower states (first steps chosen on PET-OMat-S v1.0.0, corrected to them), in the DFT code (163 atoms): 61 s on one H100.", "r²SCAN+rVV10 points that relax a cluster, with the search for lower states, in the DFT code, 3 runs (163 atoms): 42 to 68 s each on one H100.", "search for a cluster's structures at the lone adatom's depth, on the learned potential PET-MAD-S v1.6.0, 2 runs (163 atoms): 378 to 773 s each on 16 vCPUs (AMD EPYC).", "search for a cluster's structures at the lone adatom's depth, on the learned potential PET-OMat-S v1.0.0, 2 runs (163 atoms): 483 to 540 s each on 16 vCPUs (AMD EPYC).", "PBEsol points that relax a cluster, with the search for lower states (first steps chosen on PET-OMat-S v1.0.0, corrected to them), in the DFT code (163 atoms): 68 s on one H100.", "rev-vdW-DF2 points that relax a cluster, with the search for lower states (first steps chosen on PET-OMat-S v1.0.0, corrected to them), in the DFT code (163 atoms): 41 s on one H100.", "r²SCAN+rVV10 single points of a cluster lifted off its slab, with the search for lower states, in the DFT code, 2 runs (3 atoms): 12 s each on one H100.", "PBEsol points that relax a cluster, with the search for lower states, in the DFT code (163 atoms): 51 s on one H100.", "rev-vdW-DF2 points that relax a cluster, with the search for lower states, in the DFT code (163 atoms): 42 s on one H100."]}